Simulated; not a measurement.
{"reaction": "IrCl3 + AlH3 → IrHCl2 + AlH2Cl", "what": "Exchange of ligands in the gas: Cl on Ir changes places with H on the Al of AlH3.", "about": "One reaction of two uncharged molecules in the gas. The first is a precursor for atomic layer or chemical vapour deposition, a fragment of one or the product of its earlier exchanges, and the other a co-reactant, etchant, by-product or radical that it may meet. Such reactions run where doses overlap, and are only analogues of those on a surface. The reaction was listed by rule, so the same pair may react faster in another way, and its molecules may never have been made. Each is taken as a monomer, though some, such as BH3 and many of Al's, dimerise. Formulas show which atoms are joined, and no multiple bonds.", "method": {"program": "PySCF 2.15.1, in Gaussian basis sets with density fitting. Elements beyond Kr have scalar-relativistic core potentials, and lighter ones no relativity.", "search": "The learned potential OrbMol-v2 searched each molecule's shapes, conformers and spins. It sought the path from random guesses with the bonds half made, and by drawing the free molecules together, and followed each saddle down on both sides. Isomers of one complex are taken to interconvert freely.", "structures": "The lowest few forms of each molecule and the lowest path's saddles were relaxed in ωB97X-D3(BJ), in def2-TZVP with def2-SVP on C and H. So were that path's intermediates, and the reactants' complex and the deepest one where the potential binds them by over 34 kJ/mol, in one whole spin. That functional also gave the harmonic vibrations (by finite differences), the dipoles, the Mayer bond orders and the Hirshfeld charges, whose free atoms are spherical, spin-restricted Hartree–Fock ones.", "energies": "Single points on those structures in def2-TZVPD, with no counterpoise correction. ωB97M-V is the main method, and each molecule has the spin that is lowest in it. Open shells are unrestricted, and so is a singlet saddle, pair's complex or molecule with a partly filled d shell, where ωB97X-D3(BJ) finds that lower. Those states were tested for stability only in that functional, from which the others start. The d⁰ molecules of Cr, Ru and Os were tested too, unless a doubt says otherwise, but are taken as open shells only where all four functionals prefer that by 8 kJ/mol or more, since exact exchange favours it. Other singlet molecules are restricted and untested. r²SCAN has no exact exchange, and usually puts barriers too low. Spin–orbit coupling is left out, but for the levels of free O, OH and halogen atoms, which are from separate first-order PBE0 runs in our DFT code.", "CCSD(T)": "On restricted Hartree–Fock orbitals with a frozen core, in def2-TZVPP, plus MP2's change on going to def2-QZVPP. It isn't extrapolated to a complete basis. Transition metals' outer s and p shells, and the d shells of Ga to Br and In to I, are correlated in these valence bases with no counterpoise correction, which overbinds their saddles and complexes (by up to 26 kJ/mol, or 39%, in a few tests in MP2).", "thermal_terms": "Ideal gases at 1 bar, of rigid rotors with unscaled harmonic vibrations, each in one conformer. The entropy of modes under about 100 cm⁻¹ is damped by Grimme's formula. All the methods share these terms.", "rates": "Transition-state theory from the free reactants over each saddle, with Eckart's tunnelling. That is in series with their meeting, as hard spheres 5 Å across, and with the products' parting, by detailed balance with such a meeting (or for a single product, with its falling apart at kT/h). They're forward rates, in the limit of high pressure, with any complex in a steady state. An error of 10 kJ/mol changes one eightfold at 300 °C. The shared entropies' error can be tenfold too, and isn't in the spread."}, "known_errors": ["Against measurements on small molecules, ωB97M-V missed three of our five marks. Its reaction enthalpies are off by 7 kJ/mol on average (8%) in 27 cases with no transition metal, which passed, and by 20 (24%) in 14 with one, which missed. Its 16 rates of abstraction are off threefold on average, which passed. Its 12 other rates are off twentyfold, and their changes between like cases by 106%, which missed. The worst are its only two of transition metals: Ti(NMe2)4 with NH3 is ten million times too slow, for no known reason, and Fe(CO)4 with H2, which changes spin, 20,000 times too fast. Its 20 activation energies are off by 7 kJ/mol (42%), which missed. In that order CCSD(T), which lacks that Ti case, is off by 6%, 16%, elevenfold, eightfold and 21%. Four more cases have no calculated rate. Nearly all the rates are of silanes and germanes, and none is of Mo, W, Ru, Rh or Ir, nor of an exchange between centres, a silylation, an addition to an oxo or a transfer of O.", "In 47 random cases with a rate, most of them small, a separate search from other random starts gave one over ten times higher in 1 (2%), by 300,000 times, and over ten times lower in 2.", "DFT refines only the potential's lowest saddle for a stage, unless that fails. "], "molecules": {"IrCl3": {"spin": "triplet", "other_spins_over_it_kJ_mol": {"singlet": {"ωB97M-V": 14.1, "PW6B95-D3(BJ)": 18.3, "PBE0-D3(BJ)": 24.4, "r²SCAN-D4": 32.8}}, "reacting_bonds": ["Ir–Cl 2.18 Å, order 1.14"], "charges_e": ["Ir +0.28"], "dipole_D": 1.08, "symmetry_number": 2}, "AlH3": {"spin": "singlet", "reacting_bonds": ["Al–H 1.59 Å, order 0.95"], "charges_e": ["Al +0.49"], "dipole_D": 0.0, "symmetry_number": 6}, "IrHCl2": {"spin": "triplet", "other_spins_over_it_kJ_mol": {"singlet, as one determinant that mixes spins (⟨S²⟩ is 0.86 in ωB97M-V), so the pure spin's gap can be twice this": {"ωB97M-V": 21.3, "PBE0-D3(BJ)": 20.8, "r²SCAN-D4": 24.2}}, "reacting_bonds": ["Ir–H 1.54 Å, order 0.98"], "charges_e": ["Ir +0.21"], "dipole_D": 0.2, "symmetry_number": 2}, "AlH2Cl": {"spin": "singlet", "reacting_bonds": ["Al–Cl 2.10 Å, order 1.18"], "charges_e": ["Al +0.52"], "dipole_D": 1.3, "symmetry_number": 2}}, "reaction_enthalpy_at_298_K_kJ_mol": {"ωB97M-V": -192.8, "PBE0-D3(BJ)": -184.4, "r²SCAN-D4": -183.0, "CCSD(T)": -187.1, "range": "9.8 kJ/mol, 5% of their mean size", "signs": "agree"}, "of_which_zero_point_kJ_mol": 4.4, "reaction_entropy_at_298_K_J_mol_K": 12.8, "ωB97M-V_reaction_free_energy_at_1_bar_kJ_mol": {"100 °C": -197.7, "200 °C": -199.3, "300 °C": -200.8, "400 °C": -202.4}, "paths": [{"whole_spin": "triplet", "tries": 64, "path": "The lowest found. A lower one may exist.", "stages": [{"no_barrier": "On the potential the free reactants can fall together into the products' complex with no barrier. ωB97X-D3(BJ) single points at 19 places on that approach, from +4 to -313 kJ/mol over those molecules in their lowest spins, show none over 4 kJ/mol, though one between two of them wouldn't show, and that functional and basis tend to bind more than ωB97M-V does."}], "lowest_complexes_found": [{"what": "the products' complex", "enthalpy_over_the_free_reactants_at_298_K_kJ_mol": {"ωB97M-V": -359.7, "PBE0-D3(BJ)": -354.7, "r²SCAN-D4": -354.6, "range": "5.1 kJ/mol, 1% of their mean size", "signs": "agree"}, "entropy_at_298_K_J_mol_K": -142.4, "parting": ["Ir–Cl 4.01 Å, order 0.00", "Al–H 3.67 Å, order 0.00"], "forming": ["Ir–H 1.57 Å, order 0.94", "Al–Cl 2.09 Å, order 1.19"], "other_bonds_between_the_two": ["Ir–Al 2.62 Å, order 0.40", "Ir–H 1.63 Å, order 0.61", "Cl–Al 2.23 Å, order 0.81"], "charge_on_the_first_reactants_atoms_e": -0.21, "spin_on_them": 1.92}]}], "rates": {"no_saddle": "The methods enter only by the reaction's free energy, so their agreement says nothing of the rate's error.", "°C": [100, 200, 300, 400], "log10_rate_constant_cm3_per_molecule_and_s": {"hard spheres": [-9.4, -9.3, -9.3, -9.2]}, "ωB97M-V_log10_chance_per_collision": [0.0, 0.0, 0.0, 0.0], "ωB97M-V_limited_at_300_°C_by": "the reactants' meeting, so this is only a ceiling, and the need to line up can make the real rate far lower"}, "doubts": ["An open 5d shell has strong spin–orbit coupling, which is left out, and can move these energies by tens of kJ/mol.", "Some of these results are doubtful; see the notes after them."], "notes_on_the_results": {"doubts": ["IrHCl2 didn't converge in PW6B95-D3(BJ).", "CCSD(T) is unsure for IrHCl2, whose T1 diagnostic is 0.083.", "A complex didn't converge in PW6B95-D3(BJ).", "At 100 °C and 1 bar a complex's free energy in ωB97M-V is 109 kJ/mol under both the free reactants' and the products'. So once collisions have cooled it the pair can be held there, and the products may come far more slowly than this rate, which counts only free reactants."]}, "run_times": ["search over shapes, conformers and spins, with the learned potential OrbMol-v2, 4 runs (4 atoms): 13 to 19 s each on 4 vCPUs (Intel Xeon).", "ωB97X-D3(BJ) relaxations and vibrations, and single points in four functionals, in PySCF, 2 runs (4 atoms): 635 to 2,136 s each on 16 vCPUs (AMD EPYC).", "ωB97X-D3(BJ) relaxations and vibrations, and single points in four functionals, in PySCF, 2 runs (4 atoms): 15 to 25 s each on 4 vCPUs (AMD EPYC).", "search for a reaction's path, with the learned potential OrbMol-v2 (8 atoms): 154 s on 16 vCPUs (AMD EPYC).", "ωB97X-D3(BJ) single points along a path, in PySCF (8 atoms): 1,766 s on 8 vCPUs (Intel Xeon).", "ωB97X-D3(BJ) relaxation of a complex, its vibrations, and single points in four functionals, in PySCF, 2 runs (8 atoms): 1,096 to 1,538 s each on 8 vCPUs (AMD EPYC).", "CCSD(T) in a triple-zeta basis, and MP2 in that and a quadruple-zeta one, in PySCF, 2 runs (4 atoms): 600 to 628 s each on 8 vCPUs (AMD EPYC, Intel Xeon).", "CCSD(T) in a triple-zeta basis, and MP2 in that and a quadruple-zeta one, in PySCF, 2 runs (4 atoms): 7 to 17 s each on 4 vCPUs (AMD EPYC)."]}